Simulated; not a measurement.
{"formula": "Mg15ZnO16", "space_group": "P4/mmm", "property": "infrared spectrum", "method": {"name": "r²SCAN, from the harmonic vibrations at Γ and the Born charges", "program": "dft", "known_error": "In our tests of r²SCAN on 200 measured infrared and Raman lines of 41 crystals, half of the frequencies were within 1.6% and nine in ten within 7%, soft ones worst, but no intensity was compared with a measurement."}, "notes": ["Only a few kinds of bond are examined in naming a mode's motion, so it may also stretch others.", "The lines are at their harmonic, transverse frequencies. Stability away from Γ wasn't calculated. Intensities are areas, averaged over directions and for a mole of the formula as it's written. A relative one has the largest as 100, and is null where symmetry forbids the line. Brackets give the direction of the field that is absorbed. Only the main shares of the kinetic energy are given.", "The remaining notes are on the crystal's structure and ground state.", "The gap in r²SCAN is typically 20 to 30% too narrow, by our tests."], "values": {"infrared_active_lines": 30, "strongest_line_cm-1": 392, "its_intensity_km_per_mol": 10392, "total_intensity_km_per_mol": 19123, "highest_polar_longitudinal_frequency_cm-1": 711, "lines": [{"frequency_cm-1": 165, "symmetry": "Eu (⊥ c)", "relative_intensity": 0, "raman_active": false, "kinetic_energy": "Zn 77%, Mg 17%"}, {"frequency_cm-1": 180, "symmetry": "A2u (∥ c)", "relative_intensity": 0, "raman_active": false, "kinetic_energy": "Zn 84%"}, {"frequency_cm-1": 218, "symmetry": "Eg", "relative_intensity": null, "raman_active": true, "kinetic_energy": "Mg 72%, O 28%"}, {"frequency_cm-1": 233, "symmetry": "Eu (⊥ c)", "relative_intensity": 0, "raman_active": false, "kinetic_energy": "Mg 71%, O 24%"}, {"frequency_cm-1": 263, "symmetry": "B2g", "relative_intensity": null, "raman_active": true, "kinetic_energy": "Mg 91%"}, {"frequency_cm-1": 266, "symmetry": "A2g", "relative_intensity": null, "raman_active": false, "kinetic_energy": "Mg 92%"}, {"frequency_cm-1": 269, "symmetry": "Eu (⊥ c)", "relative_intensity": 0, "raman_active": false, "kinetic_energy": "Mg 95%"}, {"frequency_cm-1": 274, "symmetry": "B1u", "relative_intensity": null, "raman_active": false, "kinetic_energy": "Mg 99%"}, {"frequency_cm-1": 274, "symmetry": "Eu (⊥ c)", "relative_intensity": 0, "raman_active": false, "kinetic_energy": "Mg 99%"}, {"frequency_cm-1": 277, "symmetry": "B2u", "relative_intensity": null, "raman_active": false, "kinetic_energy": "Mg 100%"}, {"frequency_cm-1": 277, "symmetry": "A1u", "relative_intensity": null, "raman_active": false, "kinetic_energy": "Mg 100%"}, {"frequency_cm-1": 285, "symmetry": "A2u (∥ c)", "relative_intensity": 0, "raman_active": false, "kinetic_energy": "Mg 92%"}, {"frequency_cm-1": 289, "symmetry": "Eu (⊥ c)", "relative_intensity": 0, "raman_active": false, "kinetic_energy": "Mg 87%"}, {"frequency_cm-1": 291, "symmetry": "B1u", "relative_intensity": null, "raman_active": false, "kinetic_energy": "Mg 85%, O 15%"}, {"frequency_cm-1": 292, "symmetry": "Eu (⊥ c)", "relative_intensity": 0, "raman_active": false, "kinetic_energy": "Mg 85%, O 15%"}, {"frequency_cm-1": 306, "symmetry": "A2u (∥ c)", "relative_intensity": 0, "raman_active": false, "kinetic_energy": "Mg 87%"}, {"frequency_cm-1": 321, "symmetry": "Eg", "relative_intensity": null, "raman_active": true, "kinetic_energy": "Mg 89%"}, {"frequency_cm-1": 323, "symmetry": "A1g", "relative_intensity": null, "raman_active": true, "kinetic_energy": "Mg 68%, O 32%"}, {"frequency_cm-1": 325, "symmetry": "B2u", "relative_intensity": null, "raman_active": false, "kinetic_energy": "Mg 91%"}, {"frequency_cm-1": 326, "symmetry": "A2u (∥ c)", "relative_intensity": 0, "raman_active": false, "kinetic_energy": "Mg 72%, O 28%"}, {"frequency_cm-1": 333, "symmetry": "B2g", "relative_intensity": null, "raman_active": true, "kinetic_energy": "O 58%, Mg 42%"}, {"frequency_cm-1": 342, "symmetry": "A2u (∥ c)", "relative_intensity": 1, "raman_active": false, "kinetic_energy": "Mg 94%"}, {"frequency_cm-1": 352, "symmetry": "A1g", "relative_intensity": null, "raman_active": true, "kinetic_energy": "O 96%"}, {"frequency_cm-1": 352, "symmetry": "B2g", "relative_intensity": null, "raman_active": true, "kinetic_energy": "Mg 61%, O 39%"}, {"frequency_cm-1": 354, "symmetry": "Eu (⊥ c)", "relative_intensity": 3, "raman_active": false, "kinetic_energy": "Mg 76%, O 20%"}, {"frequency_cm-1": 362, "symmetry": "Eg", "relative_intensity": null, "raman_active": true, "kinetic_energy": "O 99%", "motion": "stretches Mg–O"}, {"frequency_cm-1": 362, "symmetry": "A2g", "relative_intensity": null, "raman_active": false, "kinetic_energy": "O 100%", "motion": "stretches Mg–O"}, {"frequency_cm-1": 363, "symmetry": "B1g", "relative_intensity": null, "raman_active": true, "kinetic_energy": "O 100%", "motion": "stretches Mg–O"}, {"frequency_cm-1": 363, "symmetry": "Eg", "relative_intensity": null, "raman_active": true, "kinetic_energy": "O 99%", "motion": "stretches Mg–O"}, {"frequency_cm-1": 372, "symmetry": "B2g", "relative_intensity": null, "raman_active": true, "kinetic_energy": "O 94%", "motion": "stretches Mg–O"}, {"frequency_cm-1": 373, "symmetry": "A2g", "relative_intensity": null, "raman_active": false, "kinetic_energy": "O 92%", "motion": "stretches Mg–O"}, {"frequency_cm-1": 373, "symmetry": "Eu (⊥ c)", "relative_intensity": 0, "raman_active": false, "kinetic_energy": "O 79%, Mg 21%"}, {"frequency_cm-1": 378, "symmetry": "Eg", "relative_intensity": null, "raman_active": true, "kinetic_energy": "Mg 98%"}, {"frequency_cm-1": 392, "symmetry": "Eu (⊥ c)", "relative_intensity": 100, "raman_active": false, "kinetic_energy": "O 54%, Mg 46%", "motion": "stretches Mg–O"}, {"frequency_cm-1": 394, "symmetry": "A2u (∥ c)", "relative_intensity": 59, "raman_active": false, "kinetic_energy": "O 58%, Mg 42%", "motion": "stretches Mg–O"}, {"frequency_cm-1": 405, "symmetry": "Eu (⊥ c)", "relative_intensity": 17, "raman_active": false, "kinetic_energy": "Mg 72%, O 27%"}, {"frequency_cm-1": 414, "symmetry": "B1g", "relative_intensity": null, "raman_active": true, "kinetic_energy": "Mg 71%, O 29%"}, {"frequency_cm-1": 415, "symmetry": "A1g", "relative_intensity": null, "raman_active": true, "kinetic_energy": "Mg 71%, O 29%"}, {"frequency_cm-1": 419, "symmetry": "Eu (⊥ c)", "relative_intensity": 0, "raman_active": false, "kinetic_energy": "O 67%, Mg 33%", "motion": "stretches Mg–O"}, {"frequency_cm-1": 419, "symmetry": "A2u (∥ c)", "relative_intensity": 0, "raman_active": false, "kinetic_energy": "Mg 98%"}, {"frequency_cm-1": 419, "symmetry": "Eg", "relative_intensity": null, "raman_active": true, "kinetic_energy": "O 72%, Mg 28%", "motion": "stretches Mg–O"}, {"frequency_cm-1": 423, "symmetry": "Eu (⊥ c)", "relative_intensity": 0, "raman_active": false, "kinetic_energy": "Mg 93%"}, {"frequency_cm-1": 441, "symmetry": "B1u", "relative_intensity": null, "raman_active": false, "kinetic_energy": "O 96%", "motion": "stretches Mg–O"}, {"frequency_cm-1": 445, "symmetry": "Eu (⊥ c)", "relative_intensity": 0, "raman_active": false, "kinetic_energy": "O 84%, Mg 16%", "motion": "stretches Mg–O"}, {"frequency_cm-1": 446, "symmetry": "B1u", "relative_intensity": null, "raman_active": false, "kinetic_energy": "O 88%", "motion": "stretches Mg–O"}, {"frequency_cm-1": 447, "symmetry": "A2u (∥ c)", "relative_intensity": 0, "raman_active": false, "kinetic_energy": "O 85%", "motion": "stretches Mg–O"}, {"frequency_cm-1": 447, "symmetry": "Eu (⊥ c)", "relative_intensity": 0, "raman_active": false, "kinetic_energy": "O 85%", "motion": "stretches Mg–O"}, {"frequency_cm-1": 447, "symmetry": "A1g", "relative_intensity": null, "raman_active": true, "kinetic_energy": "O 98%"}, {"frequency_cm-1": 457, "symmetry": "Eg", "relative_intensity": null, "raman_active": true, "kinetic_energy": "O 90%", "motion": "stretches Mg–O"}, {"frequency_cm-1": 459, "symmetry": "A2u (∥ c)", "relative_intensity": 0, "raman_active": false, "kinetic_energy": "O 91%", "motion": "stretches Mg–O"}, {"frequency_cm-1": 460, "symmetry": "B2u", "relative_intensity": null, "raman_active": false, "kinetic_energy": "O 91%", "motion": "stretches Mg–O"}, {"frequency_cm-1": 500, "symmetry": "Eu (⊥ c)", "relative_intensity": 0, "raman_active": false, "kinetic_energy": "O 98%", "motion": "stretches Mg–O"}, {"frequency_cm-1": 502, "symmetry": "Eg", "relative_intensity": null, "raman_active": true, "kinetic_energy": "O 99%", "motion": "stretches Mg–O"}, {"frequency_cm-1": 533, "symmetry": "A2u (∥ c)", "relative_intensity": 0, "raman_active": false, "kinetic_energy": "Mg 90%"}, {"frequency_cm-1": 533, "symmetry": "Eu (⊥ c)", "relative_intensity": 0, "raman_active": false, "kinetic_energy": "Mg 88%"}, {"frequency_cm-1": 550, "symmetry": "B2u", "relative_intensity": null, "raman_active": false, "kinetic_energy": "Mg 100%"}, {"frequency_cm-1": 554, "symmetry": "A2u (∥ c)", "relative_intensity": 0, "raman_active": false, "kinetic_energy": "O 93%"}, {"frequency_cm-1": 554, "symmetry": "Eu (⊥ c)", "relative_intensity": 0, "raman_active": false, "kinetic_energy": "O 93%"}, {"frequency_cm-1": 575, "symmetry": "B1g", "relative_intensity": null, "raman_active": true, "kinetic_energy": "O 99%", "motion": "stretches Mg–O"}, {"frequency_cm-1": 576, "symmetry": "Eg", "relative_intensity": null, "raman_active": true, "kinetic_energy": "O 100%", "motion": "stretches Mg–O"}, {"frequency_cm-1": 585, "symmetry": "A1g", "relative_intensity": null, "raman_active": true, "kinetic_energy": "O 98%"}, {"frequency_cm-1": 588, "symmetry": "Eu (⊥ c)", "relative_intensity": 0, "raman_active": false, "kinetic_energy": "O 73%, Mg 27%"}, {"frequency_cm-1": 592, "symmetry": "B1g", "relative_intensity": null, "raman_active": true, "kinetic_energy": "O 73%, Mg 27%"}, {"frequency_cm-1": 598, "symmetry": "A1g", "relative_intensity": null, "raman_active": true, "kinetic_energy": "O 76%, Mg 24%"}, {"frequency_cm-1": 619, "symmetry": "A2u (∥ c)", "relative_intensity": 0, "raman_active": false, "kinetic_energy": "O 70%, Mg 29%"}, {"frequency_cm-1": 630, "symmetry": "A1g", "relative_intensity": null, "raman_active": true, "kinetic_energy": "O 71%, Mg 29%"}]}, "structure": {"cell": {"a": 5.952, "c": 8.418}, "sites": [["Mg", "1a", 0, 0, 0], ["Mg", "1b", 0, 0, 0.5], ["Mg", "1c", 0.5, 0.5, 0], ["Mg", "2e", 0, 0.5, 0.5], ["Mg", "2f", 0, 0.5, 0], ["Mg", "8r", 0.25, 0.25, 0.2501], ["Zn", "1d", 0.5, 0.5, 0.5], ["O", "2g", 0, 0, 0.2497], ["O", "2h", 0.5, 0.5, 0.2471], ["O", "4i", 0, 0.5, 0.2504], ["O", "4j", 0.2499, 0.2499, 0], ["O", "4k", 0.2473, 0.2473, 0.5]], "relaxed_in": "r²SCAN", "starting_structure": "a guess, made by putting other elements into another crystal's structure, and relaxing or resizing it with learned potentials"}, "ground_state": {"method": "r²SCAN", "program": "dft", "energy_above_hull_meV_per_atom": 6, "magnetic_order": "none"}, "notes_on_the_results": {"notes": ["By symmetry, the optical modes are 7A1g + 4B1g + 4B2g + 9Eg, seen in Raman spectra alone; 12A2u + 18Eu, seen in infrared spectra alone; and A1u + 3A2g + 4B1u + 4B2u, seen in neither.", "The Born charges, as means over directions and each element's atoms, are 1.99 for Mg, 2.18 for Zn and −2.00 for O."]}, "run_times": {"this_property": ["r²SCAN DFPT Γ-point phonons, permittivity and Born charges with their ground state (32 atoms, 36 k-points, further k-points of its own for the field's response): 62 s on 16 vCPUs (AMD EPYC)."]}}